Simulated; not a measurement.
{"series": "Adsorption of InMe3 on GaN(0001)", "what_changes": "how the surface is ended", "about": "These values are gathered from the members' own records, and the series may have further members that aren't given here. A pair of members is compared in the methods that have both. The methods disagree on it if two put it in opposite orders, each by more than any stated margin, and it's otherwise too close to tell if one is within that margin. Signs are counted likewise. A percentage is null where the mean size is within the margin. Agreement between methods doesn't show that they're right.", "quantities": [{"quantity": "adsorption energy, in eV", "methods_and_checks": ["Plane-wave PAW DFT, with one adsorbate in a periodic slab's cell. A learned potential proposed the poses, r²SCAN+rVV10 relaxed the best, and the other functionals took its lowest structure, which they relaxed again on metals and left as it was elsewhere, so another form may be lower in them. Each value is for the lowest structure found in which the adsorbate stays whole, counted from the clean slab and the free adsorbate, and is negative for binding. A member that reacted in every start, or in effect in its lowest structure, is missing. Reactions weren't searched for and no barrier was calculated, so a member with no remark on a lower product may be only metastable too. Members can also differ in their cell, as each one's coverage shows, and unlike surfaces in their slab's thickness and in how fully they're ended."], "members": [{"member": "GaN(0001), with three Cl for every four top Ga atoms", "note": "1.0 per nm²; C bonded to the surface's Ga at 1.98 Å, with 1 In–C bond much stretched, with 2 Ga–Cl bonds of the slab opened; its class is unchecked against measurements; its own record has a doubt", "rev-vdW-DF2": -0.88, "RPBE-D3": -0.93, "HSE06-D3": -1.32, "ωB97M-V": -1.27}, {"member": "GaN(0001), with NH₂ on three in four of the top Ga atoms and NH₃ on the rest", "note": "1.0 per nm²; In partly bonded to the surface's N at 2.53 Å; its class is unchecked against measurements", "r²SCAN+rVV10": -0.89, "rev-vdW-DF2": -0.67, "RPBE-D3": -0.73, "HSE06-D3": -0.9, "ωB97M-V": -0.89}, {"member": "GaN(0001), with OH on three in four of the top Ga atoms and H₂O on the rest", "note": "1.0 per nm²; In bonded to the surface's O at 2.38 Å, with 1 O–H bond of the slab opened; counted from a metastable form of the clean slab; its class is unchecked against measurements", "r²SCAN+rVV10": -0.95, "rev-vdW-DF2": -0.72, "RPBE-D3": -0.7, "HSE06-D3": -0.96, "ωB97M-V": -0.92}]}]}